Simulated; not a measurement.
{"formula": "PbRuF7", "space_group": "P-1", "property": "effective masses", "method": {"name": "r²SCAN+rVV10 without spin–orbit coupling or phonons, as the bare bands' conductivity masses, averaged over each edge's carriers at 300 K", "program": "The DFT code and BoltzTraP2 26.3.1"}, "notes": ["A carrier's mass is the harmonic mean over directions.", "The distance to the next band is the least at one k-point, among the states within 0.1 eV of the edge.", "Spin–orbit coupling on its heavy atoms can change the masses markedly.", "The moments are held in their order, which a real crystal may have lost at 300 K. Another order, even of nearly the same energy, can halve or double a heavy mass.", "Values are capped at 50 mₑ. A heavier mass is only rough, and the interpolation's noise can make it far too light.", "The remaining notes are on the crystal's structure and ground state.", "Without a U, the gap in r²SCAN+rVV10 of a compound with moments on an open d shell can be several times too narrow.", "The magnetic orders were compared without spin–orbit coupling, which is strong on Ru, and can change which is lowest.", "r²SCAN+rVV10 can choose the wrong magnetic order, or give one to a crystal that really has none."], "caution": "Some of these results are doubtful; see the notes after them.", "values": {"electron_mass_mₑ": "over 50", "electron_masses_by_direction_mₑ": {"at 13° from c": 25, "at 13° from the normal to the ac plane": "over 50", "at 3° from the normal to the bc plane": "over 50"}, "electron_density_of_states_mass_mₑ": 18, "effective_density_of_conduction_states_at_300_K_per_cm3": 1.9e+21, "distance_to_the_next_conduction_band_of_its_spin_eV": 0.0, "hole_mass_mₑ": 7.7, "hole_masses_by_direction_mₑ": {"at 9° from c": 4.1, "at 10° from the normal to the ac plane": 8.1, "normal to the bc plane": 37}, "hole_density_of_states_mass_mₑ": 6.5, "effective_density_of_valence_states_at_300_K_per_cm3": 4.1e+20, "distance_to_the_next_valence_band_of_its_spin_eV": 0.0}, "structure": {"cell": {"a": 4.646, "b": 7.303, "c": 7.463, "alpha": 106.45, "beta": 102.13, "gamma": 90.54}, "sites": [["Pb", "2i", 0.1702, 0.3517, 0.2925], ["Ru", "2i", 0.3509, 0.1848, 0.7831], ["F", "2i", 0.0519, 0.0573, 0.842], ["F", "2i", 0.1128, 0.1848, 0.5464], ["F", "2i", 0.2107, 0.4186, 0.8998], ["F", "2i", 0.2815, 0.5661, 0.5922], ["F", "2i", 0.3474, 0.685, 0.2735], ["F", "2i", 0.4153, 0.803, 0.9774], ["F", "2i", 0.484, 0.9501, 0.6707]], "relaxed_in": "r²SCAN+rVV10", "starting_structure": "a guess, made by putting other elements into another crystal's structure, and relaxing or resizing it with learned potentials"}, "ground_state": {"method": "r²SCAN+rVV10", "program": "dft", "energy_above_hull_meV_per_atom": 0, "magnetic_order": "antiferromagnetic"}, "notes_on_the_results": {"notes": ["Electrons: 24.7 mₑ at 13° from c, 76 at 13° from the normal to the ac plane and 290 at 3° from the normal to the bc plane, with a harmonic mean of 52. Their density-of-states mass, with all bands and valleys, is 18.0 mₑ. At the edge's own wavevector, the next band of its spin lies 0.07 eV higher. Among the states within 0.1 eV of the edge, that vertical distance falls to zero.", "The magnetic cell is twice as large as the crystal's primitive cell. That folds the bands, so the next band can be the same one, brought from another wavevector."], "on_the_method": {"known_error": "We have no test on magnets or on bands as narrow as its electrons' and holes', whose masses depend strongly on the functional, and whose real carriers often hop as small polarons."}}, "run_times": {"this_property": ["r²SCAN+rVV10 single point with band energies, 7 runs (36 atoms, 80 k-points, spin-polarised): from 44 s (bands at 61 k-points) to 4.6 min (bands at 142 k-points) on 16 vCPUs, summing to 17 min.", "BoltzTraP2, band interpolation and Boltzmann transport (36 atoms, 26 bands, 305 irreducible k-points): 6 s on 4 vCPUs (AMD EPYC).", "Together these used 4.6 vCPU-hours."]}}